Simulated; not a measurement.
{"series": "Paramagnetic pairs with a vacancy of Si in hafnon, HfSiO₄, at the charge -1", "what_changes": "its partner (a small v is a vacancy)", "about": "These values are gathered from the members' own records, and the series may have further members that aren't given here. A pair of members is compared in the methods that have both. The methods disagree on it if two put it in opposite orders, each by more than any stated margin, and it's otherwise too close to tell if one is within that margin. Signs are counted likewise. A percentage is null where the mean size is within the margin. Agreement between methods doesn't show that they're right.", "quantities": [{"quantity": "the principal hyperfine coupling of ¹⁷⁷Hf, for the shell and along the axis where it's largest in HSE06, in MHz", "methods_and_checks": ["These are calculated by DFT in VASP, in HSE06, a dielectric-dependent PBE0, r²SCAN and PBEsol, all at HSE06's static structure, with no spin–orbit coupling. Even in the hybrids, a small isotropic part can be off by tens of per cent or more for that reason, as each record's tests on radicals show. Each cell has one k-point. For the same spin density a coupling goes as 1/S. Against measured couplings, HSE06's median error in size was 7% for nuclei other than transition-metal guests' own, which passed our check, and 39% for those, which missed it: d³ and d⁵ ions were too small, and the d⁷ and d⁸ ions of Co, Ni and Cu too large."], "members": [{"member": "Ti_Hf, S = 1/2", "HSE06": -9.83, "DD-PBE0": -9.95, "r²SCAN": -10.4, "PBEsol": -9.8}, {"member": "v_O, S = 1/2", "note": "never the lowest charge", "HSE06": -11.8, "DD-PBE0": -11.7, "r²SCAN": -11.2, "PBEsol": -8.67}], "agreement": {"margin": 1.0, "all methods": {"on_each_member's_sign": {"agree": 2, "disagree": 0}, "on_each_pair's_order": {"agree": 0, "disagree": 1}}, "DD-PBE0 against HSE06": {"on_each_member's_sign": {"agree": 2, "disagree": 0}, "on_each_pair's_order": {"agree": 1, "disagree": 0}, "mean_difference": -0.01, "mean_absolute_difference_as_percent_of_the_mean_size": 1.0, "mean_absolute_difference_in_changes_between_members_as_percent_of_their_mean_size": 11.2}, "r²SCAN against HSE06": {"on_each_member's_sign": {"agree": 2, "disagree": 0}, "on_each_pair's_order": {"agree": 0, "disagree": 0, "too_close_to_tell": 1}, "mean_difference": 0.015, "mean_absolute_difference_as_percent_of_the_mean_size": 5.4, "mean_absolute_difference_in_changes_between_members_as_percent_of_their_mean_size": 59.4}, "PBEsol against HSE06": {"on_each_member's_sign": {"agree": 2, "disagree": 0}, "on_each_pair's_order": {"agree": 0, "disagree": 1}, "mean_difference": 1.58, "mean_absolute_difference_as_percent_of_the_mean_size": 14.6, "mean_absolute_difference_in_changes_between_members_as_percent_of_their_mean_size": 157.4}}}, {"quantity": "the principal hyperfine coupling of ¹⁷O, for the shell and along the axis where it's largest in HSE06, in MHz", "methods_and_checks": ["These are calculated by DFT in VASP, in HSE06, a dielectric-dependent PBE0, r²SCAN and PBEsol, all at HSE06's static structure, with no spin–orbit coupling. Even in the hybrids, a small isotropic part can be off by tens of per cent or more for that reason, as each record's tests on radicals show. Each cell has one k-point. For the same spin density a coupling goes as 1/S. Against measured couplings, HSE06's median error in size was 7% for nuclei other than transition-metal guests' own, which passed our check, and 39% for those, which missed it: d³ and d⁵ ions were too small, and the d⁷ and d⁸ ions of Co, Ni and Cu too large."], "members": [{"member": "Ti_Hf, S = 1/2", "HSE06": -217.0, "DD-PBE0": -219.0, "r²SCAN": -237.0, "PBEsol": -180.0}, {"member": "v_O, S = 1/2", "note": "never the lowest charge", "HSE06": -322.0, "DD-PBE0": -325.0, "r²SCAN": -366.0, "PBEsol": -266.0}], "agreement": {"margin": 1.0, "all methods": {"on_each_member's_sign": {"agree": 2, "disagree": 0}, "on_each_pair's_order": {"agree": 1, "disagree": 0}}, "DD-PBE0 against HSE06": {"on_each_member's_sign": {"agree": 2, "disagree": 0}, "on_each_pair's_order": {"agree": 1, "disagree": 0}, "mean_difference": -2.5, "mean_absolute_difference_as_percent_of_the_mean_size": 0.9, "mean_absolute_difference_in_changes_between_members_as_percent_of_their_mean_size": 1.0}, "r²SCAN against HSE06": {"on_each_member's_sign": {"agree": 2, "disagree": 0}, "on_each_pair's_order": {"agree": 1, "disagree": 0}, "mean_difference": -32.0, "mean_absolute_difference_as_percent_of_the_mean_size": 11.9, "mean_absolute_difference_in_changes_between_members_as_percent_of_their_mean_size": 22.9}, "PBEsol against HSE06": {"on_each_member's_sign": {"agree": 2, "disagree": 0}, "on_each_pair's_order": {"agree": 1, "disagree": 0}, "mean_difference": 46.5, "mean_absolute_difference_as_percent_of_the_mean_size": 17.3, "mean_absolute_difference_in_changes_between_members_as_percent_of_their_mean_size": 18.1}}}, {"quantity": "the principal hyperfine coupling of ²⁹Si, for the shell and along the axis where it's largest in HSE06, in MHz", "methods_and_checks": ["These are calculated by DFT in VASP, in HSE06, a dielectric-dependent PBE0, r²SCAN and PBEsol, all at HSE06's static structure, with no spin–orbit coupling. Even in the hybrids, a small isotropic part can be off by tens of per cent or more for that reason, as each record's tests on radicals show. Each cell has one k-point. For the same spin density a coupling goes as 1/S. Against measured couplings, HSE06's median error in size was 7% for nuclei other than transition-metal guests' own, which passed our check, and 39% for those, which missed it: d³ and d⁵ ions were too small, and the d⁷ and d⁸ ions of Co, Ni and Cu too large."], "members": [{"member": "Ti_Hf, S = 1/2", "HSE06": 0.78, "DD-PBE0": 0.78, "r²SCAN": 0.95, "PBEsol": 0.89}, {"member": "v_O, S = 1/2", "note": "never the lowest charge", "HSE06": -31.0, "DD-PBE0": -30.8, "r²SCAN": -33.3, "PBEsol": -34.1}], "agreement": {"margin": 1.0, "all methods": {"on_each_member's_sign": {"agree": 1, "disagree": 0, "too_close_to_tell": 1}, "on_each_pair's_order": {"agree": 1, "disagree": 0}}, "DD-PBE0 against HSE06": {"on_each_member's_sign": {"agree": 1, "disagree": 0, "too_close_to_tell": 1}, "on_each_pair's_order": {"agree": 1, "disagree": 0}, "mean_difference": 0.1, "mean_absolute_difference_as_percent_of_the_mean_size": 0.6, "mean_absolute_difference_in_changes_between_members_as_percent_of_their_mean_size": 0.6}, "r²SCAN against HSE06": {"on_each_member's_sign": {"agree": 1, "disagree": 0, "too_close_to_tell": 1}, "on_each_pair's_order": {"agree": 1, "disagree": 0}, "mean_difference": -1.06, "mean_absolute_difference_as_percent_of_the_mean_size": 7.8, "mean_absolute_difference_in_changes_between_members_as_percent_of_their_mean_size": 7.8}, "PBEsol against HSE06": {"on_each_member's_sign": {"agree": 1, "disagree": 0, "too_close_to_tell": 1}, "on_each_pair's_order": {"agree": 1, "disagree": 0}, "mean_difference": -1.5, "mean_absolute_difference_as_percent_of_the_mean_size": 10.1, "mean_absolute_difference_in_changes_between_members_as_percent_of_their_mean_size": 10.1}}}]}